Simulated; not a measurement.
{"formula": "Gd(SeO3)Br", "space_group": "Pnma", "property": "band gap", "method": {"name": "HSE06, without phonons or spin–orbit coupling", "program": "dft", "known_error": "In our tests on crystals other than halides to which it gave 4 to 6 eV, HSE06 missed 14 measured band gaps by 0.4 eV on average, nearly always too narrow, and 28 edges of absorption by as much, either way."}, "notes": ["HSE06's band edges were sought on its k-mesh, at points where the ground state's bands lie at or near their edges, and where its own levels pointed to a narrower gap. So a place that symmetry doesn't fix is usually taken from those bands, and is only rough.", "HSE06 with spin–orbit coupling isn't set up here for magnets.", "Coordinates of k are in the reciprocal axes of the conventional cell.", "The remaining notes are on the crystal's structure and ground state.", "r²SCAN can choose the wrong magnetic order, or give one to a crystal that really has none."], "caution": "The crystal's structure or ground state is in some doubt; see the notes after the results.", "structure": {"cell": {"a": 7.551, "b": 7.011, "c": 9.09}, "sites": [["Gd", "4c", 0.1091, 0.25, 0.0286], ["Se", "4c", 0.2205, 0.25, 0.6322], ["Br", "4c", 0.4522, 0.25, 0.1767], ["O", "4c", 0.2554, 0.25, 0.8143], ["O", "8d", 0.1366, 0.5742, 0.0715]], "relaxed_in": "r²SCAN", "starting_structure": "a guess, made by putting other elements into another crystal's structure, and relaxing or resizing it with learned potentials"}, "values": {"band_gap_eV": 5.54, "gap_type": "indirect", "valence_top_at": "near k = (0.29, 0.17, 0.06)", "conduction_bottom_at": "near k = (0.33, 0.33, 0.5)", "least_direct_gap_eV": 5.58, "least_direct_gap_at": "near k = (0.33, 0.33, 0)", "band_gap_with_spin_orbit_eV": null}, "ground_state": {"method": "r²SCAN", "program": "dft", "energy_above_hull_meV_per_atom": 0, "band_gap_eV": 4.22, "magnetic_order": "antiferromagnetic", "kind_of_order_is_decided_in_this_method": false}, "notes_on_the_results": {"notes": ["The remaining notes are on the crystal's structure and ground state.", "The magnetic order is undecided, since the lowest states are too close to rank with confidence."]}, "run_times": {"this_property": ["HSE06 single point with band energies (24 atoms, 18 k-points, bands at 7 k-points, spin-polarised): 1.8 min on 16 vCPUs (Intel Xeon)."]}}